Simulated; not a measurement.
{"formula": "LaAgSb", "space_group": "P6_3/mmc", "property": "Bader charges", "method": {"name": "r²SCAN+rVV10, with Bader's analysis of the density", "program": "our DFT code", "known_error": "In our tests on over 100 crystals, our DFT code's and VASP's mean charges of an element differed by 0.01 e in the median, and by about 0.3 e at most, in perchlorates, where our DFT code's match a calculation with all the electrons."}, "notes": ["A Bader charge is not an oxidation state: in a salt it's usually smaller, and in an alloy it also counts how the atoms share the space.", "Our own script averages the atoms' charges, and gives any maximum of the density on a bond between two like atoms of a non-metal or metalloid to those atoms.", "Electrons between the atoms, as in an electride, count as an atom's unless the density has a maximum there.", "The values leave out spin–orbit coupling."], "values": {"mean_charges_e": {"La": 1.54, "Ag": -0.52, "Sb": -1.02}, "mean_basin_volumes_Å3": {"La": 23.5, "Ag": 22.7, "Sb": 34.5}}, "structure": {"cell": {"a": 4.697, "c": 16.893}, "sites": [["La", "2a", 0, 0, 0], ["La", "2b", 0, 0, 0.25], ["Ag", "4f", "1/3", "2/3", 0.1609], ["Sb", "4f", "1/3", "2/3", 0.6124]], "relaxed_in": "r²SCAN+rVV10", "starting_structure": "a guess, made by putting other elements into another crystal's structure, and relaxing or resizing it with learned potentials"}, "ground_state": {"method": "r²SCAN+rVV10", "program": "our DFT code", "energy_above_hull_meV_per_atom": 90, "magnetic_order": "none"}, "run_times": {"this_property": ["Our DFT code, r²SCAN+rVV10 single point with Bader charges (12 atoms, 363 k-points): 12 s on 16 vCPUs (AMD EPYC)."]}}